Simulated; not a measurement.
{"formula": "Ca3EuTi4O12", "space_group": "Pm", "property": "orbital make-up of the electronic states", "method": {"name": "r²SCAN, with Löwdin's projections of the states", "program": "our DFT code", "known_error": "In our tests on 61 crystals, our DFT code and VASP agreed within 0.05 eV on a centre and 1 point on a share nine times in ten, but another choice of orbitals often changes a share by 10 to 60% of itself, and typically moves a centre by 0.1 eV, or by 0.3 for an early metal's d and 0.7 for a metal's p."}, "notes": ["Our DFT code projects the states on free atoms' orbitals, made orthogonal by Löwdin's method, and our own script averages over energy, so counts and shares are approximate.", "A shell's centre is the mean energy of the middle 80% of its filled states, over all its element's atoms, and its marks are the means around their 10% and 90% points. Its count includes its share of the bonds, so a formally empty shell has one too.", "What a shell has below the lowest energy that is counted, as in the 2s bands of N, O and F, is left out, so its count can be short.", "Energies are from the Fermi level, and states are counted down to −12 eV. A shell may have gaps between its marks, so its centre is a mean and needn't be a level. Weight in a distant band can pull a mark far out, and the centre too.", "Densities of states are of both spins, and are converged to about 5%, except beside narrow peaks and in dips. Those at the Fermi level are averaged over about 0.1 eV, so beside a steep edge they take in its tail.", "Most metals' empty p shells aren't projected on, so their neighbours' counts and shares take in part of that weight.", "The empty d shell of Ca is projected on for the shares, and not for the counts.", "The d shells of Ca and Eu are wide enough to take in part of the neighbours' states, so their weight in the filled states and at the Fermi level can be too high.", "These states are calculated without spin–orbit coupling, which would split Eu 4f.", "The remaining notes are on the crystal's structure and ground state.", "r²SCAN can make the volume of a compound of divalent Eu 5% too small.", "r²SCAN can choose the wrong magnetic order in a metal."], "caution": "The crystal's structure or ground state is in some doubt; see the notes after the results.", "values": {"filled_shells": {"Eu 5d": {"electrons_per_atom": 1.0, "centre_eV": -5.38, "lower_mark_eV": -6.8, "upper_mark_eV": -3.5}, "Eu 4f": {"electrons_per_atom": 6.6, "centre_eV": -0.29, "lower_mark_eV": -0.5, "upper_mark_eV": -0.1}, "Ti 3d": {"electrons_per_atom": 2.0, "centre_eV": -5.83, "lower_mark_eV": -6.9, "upper_mark_eV": -3.5}, "O 2p": {"electrons_per_atom": 5.0, "centre_eV": -4.89, "lower_mark_eV": -6.7, "upper_mark_eV": -3.3}}, "states_at_the_fermi_level_per_eV_per_atom": 0.14, "mean_states_per_eV_per_atom_in_ranges_from_the_fermi_level": {"−1.5 to 0 eV": 0.23, "−0.3 to 0 eV": 0.66, "0 to 0.3 eV": 0.16, "0 to 1.5 eV": 0.48}, "shares_at_the_fermi_level_percent": {"Eu 4f": 70, "Ti 3d": 26, "O 2p": 3}, "states_at_the_fermi_level_per_eV_per_atom_of_its_element": {"Ca 3d": 0.004, "Eu 5d": 0.013, "Eu 4f": 1.98, "Ti 3d": 0.19, "O 2p": 0.007}}, "structure": {"cell": {"a": 5.398, "b": 7.667, "c": 5.468, "beta": 90.06}, "sites": [["Ca", "1a", 0, 0, 0], ["Ca", "1a", 0.4857, 0, 0.5041], ["Ca", "1b", 0.5014, 0.5, 0.5828], ["Eu", "1b", 0.9841, 0.5, 0.0796], ["Ti", "2c", 0.4918, 0.2474, 0.0425], ["Ti", "2c", 0.9926, 0.248, 0.5421], ["O", "1a", 0.5693, 0, 0.0653], ["O", "1a", 0.9181, 0, 0.5554], ["O", "1b", 0.0681, 0.5, 0.5345], ["O", "1b", 0.4282, 0.5, 0.0202], ["O", "2c", 0.2024, 0.2116, 0.2517], ["O", "2c", 0.28, 0.2086, 0.7547], ["O", "2c", 0.703, 0.2909, 0.3303], ["O", "2c", 0.7786, 0.2826, 0.8268]], "relaxed_in": "r²SCAN", "starting_structure": "a guess, made by putting other elements into another crystal's structure, and relaxing or resizing it with learned potentials"}, "ground_state": {"method": "r²SCAN", "program": "our DFT code", "energy_above_hull_meV_per_atom": 0, "magnetic_order": "antiferromagnetic", "kind_of_order_is_decided_in_this_method": false}, "notes_on_the_results": {"notes": ["Within 1.5 eV of the Fermi level the density of states, per eV and atom and averaged over about 0.1 eV, is highest (1.03) at the upper end of that range. Unaveraged, it is under 0.002, as in a gap or a very light band, from about −2.94 to −0.44 eV.", "The remaining notes are on the crystal's structure and ground state.", "The magnetic order is undecided, since the lowest states are too close to rank with confidence.", "r²SCAN puts europium's filled 4f states too high, which often closes a gap. In that functional the crystal's electrons nearly fill whole bands, so the real one may well be a semiconductor."]}, "run_times": {"this_property": ["Our DFT code, r²SCAN single point with density of states, 2 runs (40 atoms, 112 k-points, 768-point k-mesh for the density of states, spin-polarised): 5.6 to 15 min each on 16 vCPUs.", "Of these, the runs added for the analysis of the shells (methods run: r²SCAN) used 90 vCPU-minutes.", "Of these, the runs added for the analysis of the Fermi level (methods run: r²SCAN) used 3.9 vCPU-hours.", "A calculation may also rest on runs that weren't added for it."]}}